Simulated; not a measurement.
{"property": "local vibrational modes of a defect", "host": "zinc-blende BAs", "formula": "BAs", "defect": "C on a site of As paired with a vacancy of B", "symbol": "C_As–v_B", "charge": "-2", "method": "Plane-wave PAW DFT in VASP 6.6.1, in the meta-GGA r²SCAN, was to relax the defect in a supercell, of 64 sites with a 2×2×2 k-mesh, and find its modes by finite displacements. The form and spin that it starts from were the lowest at this charge in HSE06, in a search of many sites, shapes and spins in our DFT code, on an earlier build, in which this charge is stable for some Fermi levels. That leaves out states whose carrier spreads into the host's bands. Such a search misses a lower form in about 4% of cases.", "no_result_in_r²SCAN_in_that_cell": "Its highest filled level and its lowest empty one nearly coincide. So it has no wavenumbers here, which doesn't show that the real defect lacks local modes.", "run_times": ["r²SCAN relaxation, force constants and local modes, in VASP, with no result: 523 s on 32 vCPUs (Intel Xeon)."]}